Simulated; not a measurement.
{"formula": "MgNiGe3", "space_group": "Cmmm", "property": "orbital make-up of the electronic states", "method": {"name": "r²SCAN, with Löwdin's projections of the states", "program": "our DFT code", "known_error": "In our tests on 61 crystals, our DFT code and VASP agreed within 0.05 eV on a centre and 1 point on a share nine times in ten, but another choice of orbitals often changes a share by 10 to 60% of itself, and typically moves a centre by 0.1 eV, or by 0.3 for an early metal's d and 0.7 for a metal's p."}, "notes": ["Our DFT code projects the states on free atoms' orbitals, made orthogonal by Löwdin's method, and our own script averages over energy, so counts and shares are approximate.", "A shell's centre is the mean energy of the middle 80% of its filled states, over all its element's atoms, and its marks are the means around their 10% and 90% points. Its count includes its share of the bonds, so a formally empty shell has one too.", "Energies are from the Fermi level, and states are counted down to −12 eV, or −17 for Ge 4s and Ge 4p. A shell may have gaps between its marks, so its centre is a mean and needn't be a level. Weight in a distant band can pull a mark far out, and the centre too.", "Densities of states are of both spins, and are converged to about 5%, except beside narrow peaks and in dips. Those at the Fermi level are averaged over about 0.1 eV, so beside a steep edge they take in its tail.", "The rest of the states lies in shells that aren't named, such as most elements' outer s, or in no orbital, as between the atoms. Most metals' empty p shells aren't projected on, so their neighbours' counts and shares take in part of that weight."], "structure": {"cell": {"a": 3.934, "b": 21.851, "c": 4.011}, "sites": [["Mg", "4i", 0, 0.1632, 0], ["Ni", "4j", 0, 0.3873, 0.5], ["Ge", "4i", 0, 0.4432, 0], ["Ge", "4j", 0, 0.0567, 0.5], ["Ge", "4j", 0, 0.2835, 0.5]], "relaxed_in": "r²SCAN", "starting_structure": "a guess, made by putting other elements into a known structure and scaling its cell"}, "values": {"filled_shells": {"Ni 3d": {"electrons_per_atom": 8.9, "centre_eV": -2.69, "lower_mark_eV": -4.2, "upper_mark_eV": -1.3}, "Ge 4s": {"electrons_per_atom": 1.5, "centre_eV": -9.13, "lower_mark_eV": -12.1, "upper_mark_eV": -3.8}, "Ge 4p": {"electrons_per_atom": 3.0, "centre_eV": -3.98, "lower_mark_eV": -9.0, "upper_mark_eV": -1.0}}, "states_at_the_fermi_level_per_eV_per_atom": 0.26, "mean_states_per_eV_per_atom_in_ranges_from_the_fermi_level": {"−1.5 to 0 eV": 0.4, "−0.3 to 0 eV": 0.26, "0 to 0.3 eV": 0.26, "0 to 1.5 eV": 0.32}, "shares_at_the_fermi_level_percent": {"Ge 4p": 55, "Ni 3d": 26, "Ge 4s": 10, "the rest": 10}, "states_at_the_fermi_level_per_eV_per_atom_of_its_element": {"Ni 3d": 0.33, "Ge 4s": 0.042, "Ge 4p": 0.24}}, "ground_state": {"method": "r²SCAN", "program": "our DFT code", "energy_above_hull_meV_per_atom": 126, "magnetic_order": "none"}, "notes_on_the_results": {"notes": ["Within 1.5 eV of the Fermi level the density of states, per eV and atom and averaged over about 0.1 eV, is highest (0.57) at the lower end of that range. Within 1.5 eV of the Fermi level it is lowest (0.25) at −0.05 eV."]}, "run_times": {"this_property": ["Our DFT code, r²SCAN single point with density of states (10 atoms, 9×9×9 k-mesh, 4,624-point k-mesh for the density of states): 48 s on 16 vCPUs (AMD EPYC)."]}}